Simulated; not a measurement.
{"material": "P-42₁c Pd₄S(110) on C2/m Ca₃V₂O₈(100)", "family": "metals on semiconductors and insulators", "design": {"substrate": "Ca3V2O8", "film": "Pd4S", "fit": 1}, "method": "One abrupt interface between two stoichiometric slabs in vacuum, at 0 K, with the film strained to the substrate. Indices are on the axes of each space group's standard setting. Each crystal was relaxed beforehand in r²SCAN+rVV10 in VASP. The learned potential PET-MAD ranked its faces and endings, and with D3 chose the arrangement, and but for magnetic metals and some other magnets set the film's thinning and inner displacements and each slab's far face, which DFT holds as they are. r²SCAN+rVV10 in our DFT code (PAW, 480 eV, dipole correction) relaxed up to 6 Å on each side of the interface, and the same atoms of each slab alone, for up to three pairs of endings. The values are those of the pair with the highest work of separation less the cost of its two cuts, which is the potential's less what the bare slabs gain in DFT. Band edges are those of the unstrained bulk crystals in HSE06, plus any spin–orbit shift from r²SCAN in VASP, lined up by the atoms' potentials in each slab's middle, and followed to the interface along any field there.", "check_against_measurements": {"summary": "The barriers were compared with published measurements on 249 pairs, whatever face was measured and with a pair's two barriers related by its measured gap, and were 0.45 eV off for electrons and 0.53 for holes (root mean square), with the largest misses on wide gaps. Their differences between two substrates under one metal beat predicting none, though for electrons only narrowly without the gaps of over 5 eV, but those between two metals on one substrate didn't: they were 0.44 eV off against 0.38, though 70% of those measured at 0.2 eV or more had the right sign. The works were compared with those of 62 pairs, mostly from liquid drops on ceramics or glass and then raised by 28% (the median by which the solid metals' calculated surface energies exceed their liquids' measured surface tensions), and were 0.76 J/m² too high on average, most of all on nitrides, SiC and diamond, and their differences were worse than predicting none (1.04 against 0.54 J/m²). The dipole is unchecked. Where two metals' barriers were calculated to differ by 0.65 eV or more, the measured difference was typically a third of that, so a ranking of metals is the calculation's, and may not hold in real contacts. The 25 electron barriers that were calculated at 0.6 eV or less, with 1.5 eV or more for holes, were 0.5 eV too low on average. About a fifth of the library was added after this comparison: most of its magnets, ordered alloys and semimetals, every crystal of over 24 atoms, and those with Pr, Nd or a noble gas. Eleven electron barriers with those metals, seven of them Cr's, were then 0.77 eV off, or 0.43 without Cr on BN, which was 2.2 eV too low. Three more were stopped unfinished.", "properties": {"electron barrier": {"bar": "missed, with an error in a change of substrate of 0.63 eV, against a bar of 0.40 and 1.31 for predicting no change", "least_change_taken_as_resolved": "0.65 eV"}, "hole barrier": {"bar": "missed, with an error in a change of substrate of 0.80 eV, against a bar of 0.40 and 1.71 for predicting no change", "least_change_taken_as_resolved": "0.8 eV"}}, "failed": {"a barrier's change between two metals on one substrate": "an error of 0.44 eV, against a bar of 0.40 and 0.38 for predicting no change", "work of separation": "an error in a change of 1.04 J/m², against a bar of 0.45 and 0.54 for predicting no change"}}, "known_limit": "Against measurements of liquid metals on crystals with a gap, this method's works of separation did worse than predicting no change. They are those of ideal, clean faces, and can be many times the measured ones, above all on diamond, SiC and nitrides. Our DFT code often warns that a k-mesh, which is shifted off Γ, lacks the crystal's symmetry. For 107 bulk crystals with that warning, the HSE06 gaps were within 0.1 eV of VASP's. Its effect on the slabs is untested.", "warnings": ["Nothing tests how far the two crystals would react in time, or whether this interface could be grown. Other faces, endings or oxygen contents can give very different values."], "caution": "Some of these results are doubtful; see the notes after them.", "substrate": {"formula": "Ca3V2O8", "space_group": "C2/m", "lattice_lengths_A": [9.512, 5.483, 7.035], "face": "(100)", "cells_in_the_ending": 1, "outer_planes_before_relaxing": "O, CaO at 0.4 Å, V at 1.2 Å, CaO₂ at 1.9 Å (the cut goes through a plane of O₂, and leaves it partly filled, with O)", "on_the_relaxed_bare_face": "each element's outermost atom lies at a depth of 0.0 Å for O, 0.7 Å for Ca and 1.2 Å for V", "hse06_gap_eV": 5.0, "r2scan_rvv10_gap_without_spin_orbit_coupling_eV": 3.83, "spin_orbit_coupling_included": false, "bare_ionisation_energy_eV": 7.62, "bare_electron_affinity_eV": 2.62}, "film": {"formula": "Pd4S", "space_group": "P-42_1c", "lattice_lengths_A": [5.136, 5.136, 5.599], "face": "(110)", "cells_in_the_ending": 1, "outer_planes_before_relaxing": "Pd₂, Pd₂ at 0.6 Å, Pd₂ at 1.7 Å, S₂ at 2.1 Å", "on_the_relaxed_bare_face": "each element's outermost atom lies at a depth of 0.0 Å for Pd and 2.0 Å for S", "note": "The lattice lengths are the unstrained crystal's, and the bare levels the strained film's.", "bare_work_function_eV": 4.63}, "fit": "1 cell of Pd₄S(110) on 1 of Ca₃V₂O₈(100), with [001] along [010], in 38.6 Å² and 105 atoms; the film is strained by −2.1% and −3.1% in the plane and +3.3% along its normal", "values": {"electron_barrier_eV": 1.14, "hole_barrier_eV": 3.86, "work_of_separation_J_per_m2": 1.23, "shortest_distance_across_A": 2.15, "interface_dipole_eV": 0.87}, "standard_errors": {}, "definitions": {"electron_barrier_eV": "The substrate's conduction edge less the Fermi level.", "hole_barrier_eV": "The Fermi level less the substrate's valence edge.", "work_of_separation_J_per_m2": "The energy to part the interface into two relaxed slabs, with the film still strained.", "shortest_distance_across_A": "The shortest distance between an atom of the substrate and one of the film.", "interface_dipole_eV": "How far joining raises the film's levels against the substrate's, from where a common vacuum level puts them."}, "search": ["the learned potential PET-MAD, with D3's dispersion, relaxed 32 placings of 2 pairs of endings, and has a work of separation of 1.44 J/m² for this one", "Ca₃V₂O₈ ends, before relaxing and in one cell of its face, in O, CaO at 0.4 Å, V at 1.2 Å, CaO₂ at 1.9 Å (the cut goes through a plane of O₂, and leaves it partly filled, with O)", "Pd₄S ends, before relaxing and in one cell of its face, in Pd₂, Pd₂ at 0.6 Å, Pd₂ at 1.7 Å, S₂ at 2.1 Å"], "other_endings": ["in the same DFT with Pd₄S ending in Pd₂, S₂ at 0.4 Å, Pd₂ at 0.9 Å, Pd₂ at 1.9 Å, which ranks 0.40 J/m² behind: electron barrier 1.98 eV, hole barrier 3.02 eV, dipole +0.47 eV and work of separation 0.81 J/m², with a bare work function of 5.07 eV for Pd₄S and Pd–O nearest across (its joined cell's furthest atom, of O, moved 0.68 Å)"], "bonding": "shortest distance across 2.15 Å (Pd–O, the film's atom first); contacts within 1.17 times their covalent radii and 0.7 Å of both atoms' shortest: Pd–O 5.2 per nm² at 2.15–2.31 Å, Pd–Ca 5.2 per nm² at 2.84–3.25 Å, Pd–V 2.6 per nm² at 3.06 Å", "structure": {"cell_A": [[5.483, 0.0, 0.0], [0.0, 7.035, 0.0], [0.0, 0.0, 50.4]], "symbols": "O Ca O V O O Ca O O V O Ca O O Ca O V O O Ca O O V O Ca O O Ca O V O O Ca O O V O Ca O O Ca O V O O Ca O O V O Ca O O Ca O V O O Ca O O V O Ca O Pd Pd S S Pd Pd Pd Pd Pd Pd Pd Pd S S Pd Pd Pd Pd Pd Pd Pd Pd S S Pd Pd Pd Pd Pd Pd Pd Pd S S Pd Pd Pd Pd Pd Pd", "substrate_atoms": 65, "positions_from_the_learned_potential_A": [[2.1, 4.15, 7.28], [0.08, 4.88, 8.01], [2.01, 1.53, 8.03], [2.57, 3.04, 8.46], [4.17, 6.47, 9.07], [1.27, 6.13, 9.5], [0.23, 1.31, 9.54], [1.57, 3.38, 9.85], [4.31, 3.15, 8.83], [2.83, 6.45, 10.15], [2.69, 0.86, 11.02], [0.07, 4.71, 11.19], [3.13, 5.22, 11.3], [5.31, 2.42, 11.61], [2.81, 2.93, 11.95], [0.07, 6.73, 12.12], [5.48, 1.21, 12.82], [1.4, 4.29, 13.49], [4.08, 4.29, 13.49], [2.74, 6.35, 13.64], [4.08, 1.37, 13.79], [1.4, 1.37, 13.79], [0.0, 4.45, 14.46], [0.0, 5.96, 15.21], [2.74, 2.64, 15.31], [5.48, 3.22, 15.66], [2.74, 0.33, 15.89], [0.0, 0.9, 16.24], [2.74, 4.61, 16.34], [2.74, 6.13, 17.08], [4.14, 2.17, 17.75], [1.34, 2.17, 17.75], [0.0, 4.23, 17.9], [1.34, 6.29, 18.05], [4.14, 6.29, 18.05], [2.74, 2.33, 18.72], [2.74, 3.85, 19.47], [5.48, 0.52, 19.57], [2.74, 1.1, 19.92], [0.0, 5.25, 20.15], [2.74, 5.82, 20.5], [0.0, 2.5, 20.6], [5.48, 4.02, 21.34], [1.4, 0.06, 22.01], [4.08, 0.06, 22.01], [2.74, 2.12, 22.16], [4.08, 4.17, 22.31], [1.4, 4.17, 22.31], [5.47, 0.25, 22.96], [0.04, 1.76, 23.67], [2.83, 5.59, 23.79], [5.27, 6.09, 24.18], [3.19, 3.25, 24.62], [0.07, 3.8, 24.55], [2.67, 0.59, 24.84], [2.75, 2.03, 25.73], [4.28, 5.31, 26.78], [1.59, 5.14, 25.83], [0.16, 0.16, 26.23], [1.15, 2.34, 26.27], [4.0, 1.87, 26.96], [2.59, 5.36, 27.21], [1.91, 6.86, 27.84], [5.43, 3.56, 27.87], [2.27, 4.07, 28.23], [4.07, 4.37, 43.12], [1.33, 3.59, 43.11], [2.2, 5.71, 42.71], [4.94, 2.25, 42.72], [4.0, 0.17, 42.46], [1.25, 0.75, 42.45], [0.34, 5.36, 41.2], [3.08, 2.59, 41.2], [0.36, 2.63, 40.57], [3.11, 5.33, 40.58], [4.09, 0.77, 39.48], [1.35, 0.14, 39.47], [2.21, 2.22, 39.01], [4.95, 5.73, 39.01], [4.07, 3.65, 38.57], [1.33, 4.3, 38.57], [0.34, 1.78, 37.46], [3.08, 6.17, 37.46], [0.34, 6.17, 36.83], [3.08, 1.79, 36.84], [4.09, 4.29, 35.73], [1.34, 3.66, 35.73], [2.22, 5.73, 35.27], [4.96, 2.22, 35.27], [4.08, 0.15, 34.82], [1.35, 0.77, 34.82], [0.45, 5.39, 33.7], [2.97, 2.58, 33.54], [0.26, 2.74, 33.2], [3.24, 5.23, 33.11], [4.36, 0.72, 32.06], [1.63, 0.21, 32.12], [2.55, 2.05, 31.13], [5.2, 5.69, 31.43], [4.24, 3.61, 30.99], [1.51, 4.14, 31.21], [0.49, 1.78, 30.1], [3.38, 6.07, 30.08], [0.71, 6.28, 29.52], [3.35, 1.64, 29.09]], "relaxed_positions_A": [[2.1, 4.15, 7.28], [0.08, 4.88, 8.01], [2.01, 1.53, 8.03], [2.57, 3.04, 8.46], [4.17, 6.47, 9.07], [1.27, 6.13, 9.5], [0.23, 1.31, 9.54], [1.57, 3.38, 9.85], [4.31, 3.15, 8.83], [2.83, 6.45, 10.15], [2.69, 0.86, 11.02], [0.07, 4.71, 11.19], [3.13, 5.22, 11.3], [5.31, 2.42, 11.61], [2.81, 2.93, 11.95], [0.07, 6.73, 12.12], [5.48, 1.21, 12.82], [1.4, 4.29, 13.49], [4.08, 4.29, 13.49], [2.74, 6.35, 13.64], [4.08, 1.37, 13.79], [1.4, 1.37, 13.79], [0.0, 4.45, 14.46], [0.0, 5.96, 15.21], [2.74, 2.64, 15.31], [5.48, 3.22, 15.66], [2.74, 0.33, 15.89], [0.0, 0.9, 16.24], [2.74, 4.61, 16.34], [2.74, 6.13, 17.08], [4.14, 2.17, 17.75], [1.34, 2.17, 17.75], [0.0, 4.23, 17.9], [1.34, 6.29, 18.05], [4.14, 6.29, 18.05], [2.74, 2.33, 18.72], [2.74, 3.85, 19.47], [5.48, 0.52, 19.57], [2.74, 1.1, 19.92], [0.0, 5.25, 20.15], [2.74, 5.82, 20.5], [0.0, 2.5, 20.6], [5.48, 4.02, 21.34], [1.4, 0.06, 22.01], [4.08, 0.06, 22.01], [2.74, 2.12, 22.16], [4.08, 4.17, 22.31], [1.4, 4.17, 22.31], [5.47, 0.26, 22.96], [0.03, 1.81, 23.6], [2.83, 5.57, 23.8], [5.25, 6.12, 24.19], [3.16, 3.23, 24.62], [0.02, 3.8, 24.63], [2.64, 0.59, 24.8], [2.72, 2.0, 25.72], [4.3, 5.21, 26.71], [1.6, 5.14, 25.78], [0.15, 0.1, 26.32], [1.09, 2.3, 26.24], [3.94, 1.81, 26.95], [2.61, 5.29, 27.16], [1.95, 6.77, 27.83], [5.43, 3.5, 27.94], [2.26, 3.97, 28.12], [4.2, 4.34, 43.1], [1.46, 3.56, 43.09], [2.33, 5.68, 42.7], [5.08, 2.22, 42.7], [4.13, 0.14, 42.44], [1.39, 0.72, 42.43], [0.48, 5.33, 41.18], [3.22, 2.56, 41.18], [0.5, 2.6, 40.55], [3.24, 5.3, 40.56], [4.22, 0.74, 39.46], [1.48, 0.12, 39.45], [2.34, 2.19, 38.99], [5.08, 5.7, 38.99], [4.21, 3.62, 38.56], [1.47, 4.27, 38.55], [0.47, 1.76, 37.44], [3.21, 6.14, 37.44], [0.47, 6.14, 36.81], [3.21, 1.76, 36.82], [4.22, 4.26, 35.71], [1.48, 3.63, 35.71], [2.35, 5.7, 35.25], [5.1, 2.19, 35.25], [4.22, 0.12, 34.8], [1.48, 0.74, 34.8], [0.53, 5.3, 33.72], [3.15, 2.61, 33.65], [0.43, 2.66, 33.12], [3.31, 5.25, 33.06], [4.3, 0.74, 32.03], [1.6, 0.15, 32.08], [2.52, 2.13, 31.25], [5.17, 5.73, 31.46], [4.29, 3.65, 30.98], [1.56, 4.22, 31.13], [0.5, 1.79, 30.14], [3.4, 6.11, 30.0], [0.69, 6.29, 29.5], [3.32, 1.67, 29.17]], "largest_force_eV_per_A": 0.053}, "notes_on_the_results": {"warnings": ["Ca₃V₂O₈'s bare levels, and so the dipole, are those of its partly filled plane, and may be far from a real surface's. So may the line-up, where the crystals hardly bond."]}, "run_times": ["structure search with the learned potential PET-MAD and D3 (105 atoms): 354 s on 16 vCPUs (AMD EPYC).", "r²SCAN+rVV10 potentials and edges of a bulk crystal in our DFT code (13 atoms): 6 s on 16 vCPUs (AMD EPYC).", "HSE06 band edges of a bulk crystal in our DFT code (13 atoms): 10 s on 16 vCPUs (AMD EPYC).", "r²SCAN+rVV10 relaxation of a slab in our DFT code, 5 runs (40 to 105 atoms): 29 to 404 s each on 16 vCPUs (AMD EPYC).", "r²SCAN+rVV10 single point of a slab in our DFT code, 5 runs (40 to 105 atoms): 53 to 395 s each on 16 vCPUs (AMD EPYC, Intel Xeon)."]}